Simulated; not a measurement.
{"material": "F-43m ErNiSb(100) on P4/nmm LaOF(001)", "family": "junctions of semiconductors and insulators", "design": {"substrate": "LaOF", "film": "ErNiSb", "fit": 1}, "method": "One abrupt interface between two stoichiometric slabs in vacuum, at 0 K, with the film strained to the substrate. Indices are on the axes of each space group's standard setting. Each crystal was relaxed beforehand in r²SCAN+rVV10 in VASP. The learned potential PET-MAD ranked its faces and endings, and with D3 chose the arrangement, and but for magnetic metals and some other magnets set the film's thinning and inner displacements and each slab's far face, which DFT holds as they are. r²SCAN+rVV10 in our DFT code (PAW, 480 eV, dipole correction) relaxed up to 6 Å on each side of the interface, and the same atoms of each slab alone, for up to three pairs of endings. The values are those of the pair with the highest work of separation less the cost of its two cuts, which is the potential's less what the bare slabs gain in DFT. Band edges are those of the unstrained bulk crystals in HSE06, plus any spin–orbit shift from r²SCAN in VASP, lined up by the atoms' potentials in each slab's middle, and followed to the interface along any field there.", "check_against_measurements": {"summary": "The valence offsets were compared with published measurements on 103 pairs, whatever face was measured, and the conduction offsets on 40, many of them derived from measured gaps. They were 0.91 and 0.93 eV off (root mean square). Half of the valence offsets were within 0.38 eV, but 19 missed by over 1 eV, and the worst by 3.9 eV. Sorted afterwards, those with a face that is said to be made neutral by a partly filled plane, or with a warning of a field, did no better than predicting no change, and those with a gap of over 6 eV were about 1.2 eV off. The work and the dipole are unchecked. About a fifth of the library was added after this comparison: most of its magnets, ordered alloys and semimetals, every crystal of over 24 atoms, and those with Pr, Nd or a noble gas.", "properties": {"valence offset": {"bar": "missed, with a mean error in a change of 0.92 eV, against a bar of 0.35 and 1.76 for predicting no change", "least_change_taken_as_resolved": "0.95 eV"}, "conduction offset": {"bar": "missed, with a mean error in a change of 0.70 eV, against a bar of 0.35 and 1.42 for predicting no change", "least_change_taken_as_resolved": "0.95 eV"}}}, "known_limit": "Where our DFT code holds a lanthanide's 4f shell in the core, it uses pslibrary's PAW files with an added f projector. That projector was set by agreement with VASP, so a repeat in VASP isn't wholly independent.", "warnings": ["The 4f electrons of Er are held in the core, as for a trivalent atom, by pslibrary's PAW files with an added f projector that was set by agreement with VASP.", "Nothing tests how far the two crystals would react in time, or whether this interface could be grown. Other faces, endings or oxygen contents can give very different values."], "caution": "Some of these results are doubtful; see the notes after them.", "substrate": {"formula": "LaOF", "space_group": "P4/nmm", "lattice_lengths_A": [4.059, 4.059, 5.797], "face": "(001)", "cells_in_the_ending": 1, "outer_planes_before_relaxing": "F, La at 1.6 Å, O₂ at 2.9 Å (the cut goes through a plane of F₂, and leaves it partly filled, with F)", "on_the_relaxed_bare_face": "each element's outermost atom lies at a depth of 0.0 Å for F, 1.3 Å for La and 2.5 Å for O", "hse06_gap_eV": 6.39, "r2scan_rvv10_gap_without_spin_orbit_coupling_eV": 5.02, "spin_orbit_coupling_included": true, "bare_ionisation_energy_eV": 7.66, "bare_electron_affinity_eV": 1.26}, "film": {"formula": "ErNiSb", "space_group": "F-43m", "lattice_lengths_A": [6.252, 6.252, 6.252], "face": "(100)", "cells_in_the_ending": 2, "outer_planes_before_relaxing": "Ni, Er₂Sb₂ at 1.6 Å", "on_the_relaxed_bare_face": "each element's outermost atom lies at a depth of 0.0 Å for Ni, 0.9 Å for Sb and 1.0 Å for Er", "note": "The lattice lengths are the unstrained crystal's, and the bare levels the strained film's.", "hse06_gap_eV": 0.4, "r2scan_rvv10_gap_without_spin_orbit_coupling_eV": 0.38, "spin_orbit_coupling_included": true, "bare_ionisation_energy_eV": 3.98, "bare_electron_affinity_eV": 3.58}, "fit": "4 cells of ErNiSb(100) on 5 of LaOF(001), with [011] along [120], in 82.4 Å² and 216 atoms; the film is strained by +2.6% and +2.6% in the plane and −1.0% along its normal", "values": {"valence_offset_eV": 4.07, "conduction_offset_eV": -1.93, "work_of_separation_J_per_m2": 1.33, "shortest_distance_across_A": 2.18, "interface_dipole_eV": 0.4, "alignment": "straddling (type I), with the lower conduction edge in ErNiSb and the higher valence edge in ErNiSb"}, "standard_errors": {}, "definitions": {"valence_offset_eV": "The film's valence edge less the substrate's.", "conduction_offset_eV": "The film's conduction edge less the substrate's.", "work_of_separation_J_per_m2": "The energy to part the interface into two relaxed slabs, with the film still strained.", "shortest_distance_across_A": "The shortest distance between an atom of the substrate and one of the film.", "interface_dipole_eV": "How far joining raises the film's levels against the substrate's, from where a common vacuum level puts them."}, "search": ["the learned potential PET-MAD, with D3's dispersion, relaxed 32 placings, and has a work of separation of 1.31 J/m² for this one", "LaOF ends, before relaxing and in one cell of its face, in F, La at 1.6 Å, O₂ at 2.9 Å (the cut goes through a plane of F₂, and leaves it partly filled, with F)", "ErNiSb(100) is made neutral by a partly filled outer plane, and ends, before relaxing and in 2 cells of its face, in Ni, Er₂Sb₂ at 1.6 Å", "the potential has no spin, and was given Y in place of Er"], "other_endings": [], "bonding": "shortest distance across 2.18 Å (Er–F, the film's atom first); contacts within 1.17 times their covalent radii and 0.7 Å of both atoms' shortest: Er–F 6.1 per nm² at 2.18–2.37 Å, Ni–La 2.4 per nm² at 2.94–3.04 Å, Sb–La 2.4 per nm² at 3.63–3.78 Å", "structure": {"cell_A": [[4.059, 8.117, 0.0], [-8.117, 4.059, 0.0], [0.0, 0.0, 61.44]], "symbols": "F La O O La F F La O O La F F La O O La F F La O O La F F La O O La F F La O O La F F La O O La F F La O O La F F La O O La F F La O O La F F La O O La F F La O O La F F La O O La F F La O O La F F La O O La F F La O O La F F La O O La F F La O O La F F La O O La F F La O O La F Ni Er Sb Er Sb Ni Ni Er Sb Er Sb Ni Ni Er Sb Er Sb Ni Ni Er Sb Er Sb Ni Ni Er Sb Er Sb Ni Ni Er Sb Er Sb Ni Ni Er Sb Er Sb Ni Ni Er Sb Er Sb Ni Ni Er Sb Er Sb Ni Ni Er Sb Er Sb Ni Ni Er Sb Er Sb Ni Ni Er Sb Er Sb Ni Ni Er Sb Er Sb Ni Ni Er Sb Er Sb Ni Ni Er Sb Er Sb Ni Ni Er Sb Er Sb Ni", "substrate_atoms": 120, "positions_from_the_learned_potential_A": [[-4.03, 4.06, 6.83], [-4.06, 6.08, 8.19], [-4.06, 4.06, 9.59], [-2.03, 6.09, 9.35], [-2.03, 4.06, 10.72], [-4.06, 4.06, 12.39], [-2.03, 6.09, 12.39], [-4.06, 6.09, 14.03], [-4.06, 4.06, 15.28], [-2.03, 6.09, 15.28], [-2.03, 4.06, 16.54], [-4.06, 4.06, 18.18], [-2.03, 6.09, 18.18], [-4.06, 6.09, 19.83], [-4.06, 4.06, 21.08], [-2.03, 6.09, 21.08], [-2.03, 4.06, 22.34], [-4.06, 4.06, 23.98], [-2.03, 6.09, 23.98], [-4.08, 6.09, 25.66], [-4.09, 4.04, 26.87], [-2.05, 6.04, 26.93], [-2.06, 4.05, 28.14], [0.19, 7.62, 29.59], [-4.03, 8.12, 6.83], [-4.06, 10.14, 8.19], [-4.06, 8.12, 9.59], [-2.03, 10.15, 9.35], [-2.03, 8.12, 10.72], [-4.06, 8.12, 12.39], [-2.03, 10.15, 12.39], [-4.06, 10.15, 14.03], [-4.06, 8.12, 15.28], [-2.03, 10.15, 15.28], [-2.03, 8.12, 16.54], [-4.06, 8.12, 18.18], [-2.03, 10.15, 18.18], [-4.06, 10.15, 19.83], [-4.06, 8.12, 21.08], [-2.03, 10.15, 21.08], [-2.03, 8.12, 22.34], [-4.06, 8.12, 23.98], [-2.03, 10.15, 23.98], [-4.06, 10.13, 25.6], [-4.06, 8.12, 26.95], [-2.02, 10.13, 26.84], [-1.96, 8.09, 28.11], [-2.18, 10.02, 29.6], [-8.09, 4.06, 6.83], [-0.0, 2.02, 8.19], [-0.0, 0.0, 9.59], [-6.09, 6.09, 9.35], [-6.09, 4.06, 10.72], [0.0, 0.0, 12.39], [-6.09, 6.09, 12.39], [-0.0, 2.03, 14.03], [0.0, 0.0, 15.28], [-6.09, 6.09, 15.28], [-6.09, 4.06, 16.54], [0.0, 0.0, 18.18], [-6.09, 6.09, 18.18], [-0.0, 2.03, 19.83], [0.0, 0.0, 21.08], [-6.09, 6.09, 21.08], [-6.09, 4.06, 22.34], [0.0, 0.0, 23.98], [-6.09, 6.09, 23.98], [0.01, 2.06, 25.64], [-8.1, 4.06, 26.88], [-6.09, 6.1, 26.98], [-6.11, 4.0, 28.11], [-4.2, 4.9, 29.53], [0.03, 4.06, 6.83], [-0.0, 6.08, 8.19], [-0.0, 4.06, 9.59], [2.03, 6.09, 9.35], [2.02, 4.06, 10.72], [-0.0, 4.06, 12.39], [2.03, 6.09, 12.39], [-0.0, 6.09, 14.03], [-0.0, 4.06, 15.28], [2.03, 6.09, 15.28], [2.03, 4.06, 16.54], [-0.0, 4.06, 18.18], [2.03, 6.09, 18.18], [-0.0, 6.09, 19.83], [-0.0, 4.06, 21.08], [2.03, 6.09, 21.08], [2.03, 4.06, 22.34], [-0.0, 4.06, 23.98], [2.03, 6.09, 23.98], [-0.01, 6.07, 25.58], [-0.0, 4.09, 26.89], [2.02, 6.07, 26.82], [2.02, 4.13, 28.15], [2.46, 6.24, 29.56], [0.03, 8.12, 6.83], [-0.0, 10.14, 8.19], [-0.0, 8.12, 9.59], [-2.03, 2.03, 9.35], [2.02, 8.12, 10.72], [-0.0, 8.12, 12.39], [-2.03, 2.03, 12.39], [0.0, 10.15, 14.03], [-0.0, 8.12, 15.28], [-2.03, 2.03, 15.28], [2.03, 8.12, 16.54], [-0.0, 8.12, 18.18], [-2.03, 2.03, 18.18], [0.0, 10.15, 19.83], [-0.0, 8.12, 21.08], [-2.03, 2.03, 21.08], [2.03, 8.12, 22.34], [-0.0, 8.12, 23.98], [-2.03, 2.03, 23.98], [-4.07, 2.05, 25.57], [-0.0, 8.12, 26.8], [-2.03, 2.09, 26.89], [2.0, 8.13, 28.05], [-0.06, 3.39, 29.55], [0.66, 5.14, 54.61], [-1.46, 6.19, 53.49], [1.67, 7.16, 53.56], [-3.32, 2.05, 53.5], [-0.36, 3.11, 53.56], [-0.36, 8.18, 51.94], [-4.42, 10.21, 51.94], [-2.38, 9.2, 50.39], [-3.39, 2.09, 50.39], [1.67, 7.16, 50.39], [-1.38, 6.15, 50.39], [0.66, 5.14, 48.82], [-1.37, 1.08, 48.82], [-7.45, 4.12, 47.28], [1.68, 7.17, 47.28], [-3.4, 2.09, 47.28], [-0.35, 3.11, 47.28], [-0.35, 8.18, 45.73], [-4.41, 10.21, 45.73], [-0.35, 3.11, 44.18], [-3.4, 2.09, 44.18], [1.68, 7.17, 44.18], [-7.45, 4.12, 44.18], [0.66, 5.14, 42.64], [-1.37, 1.08, 42.64], [-1.37, 6.15, 41.09], [1.68, 7.17, 41.09], [-3.4, 2.09, 41.09], [-2.38, 9.2, 41.09], [-0.35, 8.18, 39.54], [-4.41, 10.21, 39.54], [-0.35, 3.11, 38.0], [-3.4, 2.09, 38.0], [1.68, 7.17, 38.0], [-7.45, 4.12, 38.0], [0.66, 5.14, 36.45], [-1.37, 1.08, 36.45], [-7.47, 4.12, 34.88], [1.67, 7.15, 34.8], [-5.41, 8.19, 34.89], [-0.34, 3.12, 34.89], [-0.34, 8.18, 33.28], [-4.44, 10.24, 33.25], [-0.24, 3.28, 31.76], [-3.31, 2.11, 31.77], [1.54, 7.04, 31.45], [-1.44, 6.15, 31.78], [-1.33, 1.16, 30.59], [-5.43, 3.11, 54.61], [-7.55, 4.16, 53.49], [-4.42, 5.13, 53.56], [-5.35, 8.14, 53.5], [-2.39, 9.2, 53.56], [-6.44, 6.15, 51.94], [-2.39, 4.12, 51.94], [-0.35, 3.11, 50.39], [-5.42, 8.17, 50.39], [-4.42, 5.13, 50.39], [-7.47, 4.13, 50.39], [-5.43, 3.11, 48.82], [-3.4, 7.17, 48.82], [-1.37, 6.15, 47.28], [-4.41, 5.14, 47.28], [-5.43, 8.18, 47.28], [-2.38, 9.2, 47.28], [-6.44, 6.15, 45.73], [-2.38, 4.12, 45.73], [-2.38, 9.2, 44.18], [-5.43, 8.18, 44.18], [-4.41, 5.14, 44.18], [-1.37, 6.15, 44.18], [-5.43, 3.11, 42.64], [-3.4, 7.17, 42.64], [-7.45, 4.12, 41.09], [-4.41, 5.14, 41.09], [-5.43, 8.18, 41.09], [-0.35, 3.11, 41.09], [-6.44, 6.15, 39.54], [-2.38, 4.12, 39.54], [-2.38, 9.2, 38.0], [-5.43, 8.18, 38.0], [-4.41, 5.14, 38.0], [-1.37, 6.15, 38.0], [-5.43, 3.11, 36.45], [-3.4, 7.17, 36.45], [-1.37, 6.16, 34.89], [-4.42, 5.12, 34.89], [-3.38, 2.08, 34.88], [-2.37, 9.22, 34.86], [-6.43, 6.15, 33.35], [-2.38, 4.13, 33.34], [-2.31, 9.35, 31.69], [-5.35, 8.13, 31.81], [-4.45, 5.0, 31.73], [-7.49, 4.2, 31.76], [-3.37, 7.18, 30.58]], "relaxed_positions_A": [[-4.03, 4.06, 6.83], [-4.06, 6.08, 8.19], [-4.06, 4.06, 9.59], [-2.03, 6.09, 9.35], [-2.03, 4.06, 10.72], [-4.06, 4.06, 12.39], [-2.03, 6.09, 12.39], [-4.06, 6.09, 14.03], [-4.06, 4.06, 15.28], [-2.03, 6.09, 15.28], [-2.03, 4.06, 16.54], [-4.06, 4.06, 18.18], [-2.03, 6.09, 18.18], [-4.06, 6.09, 19.83], [-4.06, 4.06, 21.08], [-2.03, 6.09, 21.08], [-2.03, 4.06, 22.34], [-4.06, 4.06, 23.98], [-2.03, 6.09, 23.98], [-4.09, 6.09, 25.7], [-4.08, 4.03, 26.87], [-2.04, 6.04, 26.93], [-2.06, 4.05, 28.16], [0.19, 7.6, 29.55], [-4.03, 8.12, 6.83], [-4.06, 10.14, 8.19], [-4.06, 8.12, 9.59], [-2.03, 10.15, 9.35], [-2.03, 8.12, 10.72], [-4.06, 8.12, 12.39], [-2.03, 10.15, 12.39], [-4.06, 10.15, 14.03], [-4.06, 8.12, 15.28], [-2.03, 10.15, 15.28], [-2.03, 8.12, 16.54], [-4.06, 8.12, 18.18], [-2.03, 10.15, 18.18], [-4.06, 10.15, 19.83], [-4.06, 8.12, 21.08], [-2.03, 10.15, 21.08], [-2.03, 8.12, 22.34], [-4.06, 8.12, 23.98], [-2.03, 10.15, 23.98], [-4.04, 10.13, 25.62], [-4.05, 8.12, 26.95], [-2.01, 10.13, 26.84], [-1.94, 8.09, 28.12], [-2.29, 9.97, 29.58], [-8.09, 4.06, 6.83], [-0.0, 2.02, 8.19], [-0.0, 0.0, 9.59], [-6.09, 6.09, 9.35], [-6.09, 4.06, 10.72], [0.0, 0.0, 12.39], [-6.09, 6.09, 12.39], [0.0, 2.03, 14.03], [0.0, 0.0, 15.28], [-6.09, 6.09, 15.28], [-6.09, 4.06, 16.54], [0.0, 0.0, 18.18], [-6.09, 6.09, 18.18], [0.0, 2.03, 19.83], [0.0, 0.0, 21.08], [-6.09, 6.09, 21.08], [-6.09, 4.06, 22.34], [0.0, 0.0, 23.98], [-6.09, 6.09, 23.98], [0.03, 2.05, 25.67], [-8.08, 4.05, 26.89], [-6.09, 6.1, 27.01], [-6.09, 3.97, 28.16], [-4.2, 4.87, 29.52], [0.03, 4.06, 6.83], [-0.0, 6.08, 8.19], [-0.0, 4.06, 9.59], [2.03, 6.09, 9.35], [2.02, 4.06, 10.72], [0.0, 4.06, 12.39], [2.03, 6.09, 12.39], [0.0, 6.09, 14.03], [0.0, 4.06, 15.28], [2.03, 6.09, 15.28], [2.03, 4.06, 16.54], [0.0, 4.06, 18.18], [2.03, 6.09, 18.18], [0.0, 6.09, 19.83], [0.0, 4.06, 21.08], [2.03, 6.09, 21.08], [2.03, 4.06, 22.34], [0.0, 4.06, 23.98], [2.03, 6.09, 23.98], [-0.01, 6.06, 25.58], [0.0, 4.09, 26.87], [2.03, 6.07, 26.81], [2.02, 4.14, 28.18], [2.43, 6.25, 29.55], [0.03, 8.12, 6.83], [-0.0, 10.14, 8.19], [-0.0, 8.12, 9.59], [-2.03, 2.03, 9.35], [2.02, 8.12, 10.72], [0.0, 8.12, 12.39], [-2.03, 2.03, 12.39], [0.0, 10.15, 14.03], [0.0, 8.12, 15.28], [-2.03, 2.03, 15.28], [2.03, 8.12, 16.54], [0.0, 8.12, 18.18], [-2.03, 2.03, 18.18], [0.0, 10.15, 19.83], [0.0, 8.12, 21.08], [-2.03, 2.03, 21.08], [2.03, 8.12, 22.34], [0.0, 8.12, 23.98], [-2.03, 2.03, 23.98], [-4.06, 2.05, 25.58], [0.0, 8.12, 26.78], [-2.02, 2.09, 26.9], [2.01, 8.12, 28.04], [-0.05, 3.42, 29.53], [0.65, 5.16, 54.47], [-1.47, 6.22, 53.36], [1.66, 7.19, 53.42], [-3.33, 2.08, 53.36], [-0.37, 3.14, 53.42], [-0.37, 8.21, 51.81], [-4.42, 10.24, 51.81], [-2.39, 9.23, 50.26], [-3.4, 2.11, 50.25], [1.66, 7.18, 50.26], [-1.39, 6.18, 50.25], [0.65, 5.16, 48.69], [-1.38, 1.1, 48.69], [-7.46, 4.15, 47.14], [1.67, 7.19, 47.14], [-3.41, 2.12, 47.14], [-0.36, 3.13, 47.14], [-0.36, 8.21, 45.59], [-4.42, 10.23, 45.59], [-0.36, 3.13, 44.05], [-3.41, 2.12, 44.05], [1.67, 7.19, 44.05], [-7.46, 4.15, 44.05], [0.65, 5.16, 42.5], [-1.38, 1.1, 42.5], [-1.38, 6.18, 40.95], [1.67, 7.19, 40.95], [-3.41, 2.12, 40.95], [-2.39, 9.22, 40.95], [-0.36, 8.21, 39.41], [-4.42, 10.23, 39.41], [-0.36, 3.13, 37.86], [-3.41, 2.12, 37.86], [1.67, 7.19, 37.86], [-7.46, 4.15, 37.86], [0.65, 5.16, 36.31], [-1.38, 1.1, 36.31], [-7.49, 4.15, 34.77], [1.66, 7.18, 34.7], [-5.41, 8.22, 34.79], [-0.35, 3.15, 34.78], [-0.38, 8.2, 33.23], [-4.43, 10.25, 33.22], [-0.25, 3.29, 31.7], [-3.38, 2.13, 31.67], [1.52, 7.04, 31.44], [-1.45, 6.16, 31.7], [-1.36, 1.17, 30.65], [-5.44, 3.13, 54.47], [-7.55, 4.19, 53.36], [-4.43, 5.16, 53.42], [-5.36, 8.17, 53.36], [-2.39, 9.23, 53.42], [-6.45, 6.18, 51.81], [-2.4, 4.15, 51.81], [-0.36, 3.14, 50.26], [-5.43, 8.2, 50.25], [-4.43, 5.15, 50.26], [-7.47, 4.15, 50.25], [-5.43, 3.13, 48.69], [-3.41, 7.19, 48.69], [-1.38, 6.18, 47.14], [-4.42, 5.16, 47.14], [-5.43, 8.21, 47.14], [-2.39, 9.22, 47.14], [-6.45, 6.18, 45.59], [-2.39, 4.15, 45.59], [-2.39, 9.22, 44.05], [-5.43, 8.21, 44.05], [-4.42, 5.16, 44.05], [-1.38, 6.18, 44.05], [-5.43, 3.13, 42.5], [-3.41, 7.19, 42.5], [-7.46, 4.15, 40.95], [-4.42, 5.16, 40.95], [-5.43, 8.21, 40.95], [-0.36, 3.13, 40.95], [-6.45, 6.18, 39.41], [-2.39, 4.15, 39.41], [-2.39, 9.22, 37.86], [-5.43, 8.21, 37.86], [-4.42, 5.16, 37.86], [-1.38, 6.18, 37.86], [-5.43, 3.13, 36.31], [-3.41, 7.19, 36.31], [-1.39, 6.19, 34.78], [-4.43, 5.14, 34.79], [-3.39, 2.09, 34.77], [-2.38, 9.24, 34.76], [-6.44, 6.18, 33.29], [-2.39, 4.14, 33.27], [-2.36, 9.36, 31.67], [-5.39, 8.15, 31.74], [-4.46, 5.02, 31.69], [-7.47, 4.22, 31.66], [-3.41, 7.2, 30.62]], "largest_force_eV_per_A": 0.009}, "notes_on_the_results": {"warnings": ["LaOF's bare levels, and so the dipole, are those of its partly filled plane, and may be far from a real surface's. So may the line-up, where the crystals hardly bond.", "In the slab of ErNiSb, the elements' potentials have shifted from the bulk's by amounts that differ by 0.40 eV, and their mean places its edges.", "ErNiSb's bare levels, and so the dipole, are those of its partly filled plane, and may be far from a real surface's. So may the line-up, where the crystals hardly bond.", "The joined cell has rearranged, moving an atom of F in LaOF by 2.7 Å, and another search could end elsewhere."]}, "run_times": ["structure search with the learned potential PET-MAD and D3 (216 atoms): 385 s on 16 vCPUs (Intel Xeon).", "r²SCAN+rVV10 potentials and edges of a bulk crystal in our DFT code, 2 runs (3 to 6 atoms): 4 to 5 s each on 16 vCPUs (AMD EPYC).", "HSE06 band edges of a bulk crystal in our DFT code (6 atoms): 8 s on 16 vCPUs (AMD EPYC).", "HSE06 band edges of a bulk crystal in our DFT code (3 atoms): 26 s on 16 vCPUs (AMD EPYC).", "r²SCAN+rVV10 relaxation of a slab in our DFT code, 3 runs (96 to 216 atoms): 55 to 2,225 s each on 16 vCPUs (Intel Xeon).", "r²SCAN+rVV10 single point of a slab in our DFT code (216 atoms): 611 s on 60 vCPUs (Intel Xeon).", "r²SCAN+rVV10 single point of a slab in our DFT code, 2 runs (96 to 120 atoms): 76 to 267 s each on 16 vCPUs (AMD EPYC, Intel Xeon)."]}